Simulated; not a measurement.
{"material": "Ia-3 Dy₂O₃(110) on Fm-3m Mg₂Si(110)", "family": "junctions of semiconductors and insulators", "design": {"substrate": "Mg2Si", "film": "Dy2O3", "fit": 1}, "method": "One abrupt interface between two stoichiometric slabs in vacuum, at 0 K, with the film strained to the substrate. Indices are on the axes of each space group's standard setting. Each crystal was relaxed beforehand in r²SCAN+rVV10 in VASP. The learned potential PET-MAD ranked its faces and endings, and with D3 chose the arrangement, and but for magnetic metals and some other magnets set the film's thinning and inner displacements and each slab's far face, which DFT holds as they are. r²SCAN+rVV10 in our DFT code (PAW, 480 eV, dipole correction) relaxed up to 6 Å on each side of the interface, and the same atoms of each slab alone, for up to three pairs of endings. The values are those of the pair with the highest work of separation less the cost of its two cuts, which is the potential's less what the bare slabs gain in DFT. Band edges are those of the unstrained bulk crystals in HSE06, plus any spin–orbit shift from r²SCAN in VASP, lined up by the atoms' potentials in each slab's middle, and followed to the interface along any field there.", "check_against_measurements": {"summary": "The valence offsets were compared with published measurements on 103 pairs, whatever face was measured, and the conduction offsets on 40, many of them derived from measured gaps. They were 0.91 and 0.93 eV off (root mean square). Half of the valence offsets were within 0.38 eV, but 19 missed by over 1 eV, and the worst by 3.9 eV. Sorted afterwards, those with a face that is said to be made neutral by a partly filled plane, or with a warning of a field, did no better than predicting no change, and those with a gap of over 6 eV were about 1.2 eV off. The work and the dipole are unchecked. About a fifth of the library was added after this comparison: most of its magnets, ordered alloys and semimetals, every crystal of over 24 atoms, and those with Pr, Nd or a noble gas.", "properties": {"valence offset": {"bar": "missed, with a mean error in a change of 0.92 eV, against a bar of 0.35 and 1.76 for predicting no change", "least_change_taken_as_resolved": "0.95 eV"}, "conduction offset": {"bar": "missed, with a mean error in a change of 0.70 eV, against a bar of 0.35 and 1.42 for predicting no change", "least_change_taken_as_resolved": "0.95 eV"}}}, "known_limit": "Where our DFT code holds a lanthanide's 4f shell in the core, it uses pslibrary's PAW files with an added f projector. That projector was set by agreement with VASP, so a repeat in VASP isn't wholly independent. Our DFT code often warns that a k-mesh, which is shifted off Γ, lacks the crystal's symmetry. For 107 bulk crystals with that warning, the HSE06 gaps were within 0.1 eV of VASP's. Its effect on the slabs is untested.", "warnings": ["The 4f electrons of Dy are held in the core, as for a trivalent atom, by pslibrary's PAW files with an added f projector that was set by agreement with VASP.", "Only those faces of Dy₂O₃ that have small cells were tried, so it may have one of lower energy.", "Nothing tests how far the two crystals would react in time, or whether this interface could be grown. Other faces, endings or oxygen contents can give very different values."], "caution": "Some of these results are doubtful; see the notes after them.", "substrate": {"formula": "Mg2Si", "space_group": "Fm-3m", "lattice_lengths_A": [6.322, 6.322, 6.322], "face": "(110)", "cells_in_the_ending": 1, "outer_planes_before_relaxing": "Mg₂Si, Mg₂Si at 2.2 Å", "on_the_relaxed_bare_face": "each element's outermost atom lies at a depth of 0.0 Å for Si and 0.1 Å for Mg", "hse06_gap_eV": 0.54, "r2scan_rvv10_gap_without_spin_orbit_coupling_eV": 0.4, "spin_orbit_coupling_included": false, "bare_ionisation_energy_eV": 4.21, "bare_electron_affinity_eV": 3.67}, "film": {"formula": "Dy2O3", "space_group": "Ia-3", "lattice_lengths_A": [10.57, 10.57, 10.57], "face": "(110)", "cells_in_the_ending": 1, "outer_planes_before_relaxing": "Dy₃O₃, DyO₃ at 0.4 Å, DyO₃ at 1.9 Å, Dy₃O₂ at 2.2 Å", "on_the_relaxed_bare_face": "each element's outermost atom lies at a depth of 0.0 Å for O and 0.1 Å for Dy", "note": "The lattice lengths are the unstrained crystal's, and the bare levels the strained film's.", "hse06_gap_eV": 5.49, "r2scan_rvv10_gap_without_spin_orbit_coupling_eV": 4.43, "spin_orbit_coupling_included": true, "bare_ionisation_energy_eV": 5.95, "bare_electron_affinity_eV": 0.46}, "fit": "2 cells of Dy₂O₃(110) on 6 of Mg₂Si(110), with [001] along [1-1-1], in 169.6 Å² and 380 atoms; the film is strained by +3.6% and +3.6% in the plane and −2.6% along its normal", "values": {"valence_offset_eV": -3.89, "conduction_offset_eV": 1.06, "work_of_separation_J_per_m2": 1.22, "shortest_distance_across_A": 1.97, "interface_dipole_eV": -2.15, "alignment": "straddling (type I), with the lower conduction edge in Mg₂Si and the higher valence edge in Mg₂Si"}, "standard_errors": {}, "definitions": {"valence_offset_eV": "The film's valence edge less the substrate's.", "conduction_offset_eV": "The film's conduction edge less the substrate's.", "work_of_separation_J_per_m2": "The energy to part the interface into two relaxed slabs, with the film still strained.", "shortest_distance_across_A": "The shortest distance between an atom of the substrate and one of the film.", "interface_dipole_eV": "How far joining raises the film's levels against the substrate's, from where a common vacuum level puts them."}, "search": ["the learned potential PET-MAD, with D3's dispersion, relaxed 32 placings of 2 pairs of endings, and has a work of separation of 1.35 J/m² for this one", "Mg₂Si ends, before relaxing and in one cell of its face, in Mg₂Si, Mg₂Si at 2.2 Å", "Dy₂O₃ ends, before relaxing and in one cell of its face, in Dy₃O₃, DyO₃ at 0.4 Å, DyO₃ at 1.9 Å, Dy₃O₂ at 2.2 Å", "the potential has no spin, and was given Y in place of Dy"], "other_endings": ["in the same DFT with Dy₂O₃ ending in DyO₃, Dy₃O₂ at 0.4 Å, O at 0.6 Å, Dy₃O₃ at 2.1 Å, which ranks 0.08 J/m² behind: valence offset −4.02 eV, conduction offset +0.94 eV, dipole −2.10 eV and work of separation 1.14 J/m², with a bare ionisation energy of 6.12 eV for Dy₂O₃ and O–Mg nearest across (its joined cell's furthest atom, of Mg, moved 1.40 Å; less sure, for a rearranged joined cell)"], "bonding": "shortest distance across 1.97 Å (O–Mg, the film's atom first); contacts within 1.17 times their covalent radii and 0.7 Å of both atoms' shortest: O–Mg 5.9 per nm² at 1.97–2.10 Å, Dy–Si 4.1 per nm² at 2.88–3.50 Å, Dy–Mg 1.8 per nm² at 3.30–3.44 Å", "structure": {"cell_A": [[8.94, 6.322, 0.0], [-8.94, 12.644, 0.0], [0.0, 0.0, 53.76]], "symbols": "Mg Mg Si Mg Mg Si Mg Mg Si Mg Mg Si Mg Mg Si Mg Mg Si Mg Mg Si Mg Mg Si Mg Mg Si Mg Mg Si Mg Mg Si Mg Mg Si Mg Mg Si Mg Mg Si Mg Mg Si Mg Mg Si Mg Mg Si Mg Mg Si Mg Mg Si Mg Mg Si Mg Mg Si Mg Mg Si Mg Mg Si Mg Mg Si Mg Mg Si Mg Mg Si Mg Mg Si Mg Mg Si Mg Mg Si Mg Mg Si Mg Mg Si Mg Mg Si Mg Mg Si Mg Mg Si Mg Mg Si Mg Mg Si Mg Mg Si Mg Mg Si Mg Mg Si Mg Mg Si Mg Mg Si Mg Mg Si Mg Mg Si Mg Mg Si Mg Mg Si Mg Mg Si Mg Mg Si Mg Mg Si Mg Mg Si Mg Mg Si Mg Mg Si Mg Mg Si Mg Mg Si Mg Mg Si Mg Mg Si Mg Mg Si Mg Mg Si Mg Mg Si Mg Mg Si Mg Mg Si O Dy O O Dy Dy O O Dy O Dy O O O Dy Dy O O O Dy O Dy O O Dy Dy O O Dy O Dy O O O Dy Dy O O O Dy O Dy O O Dy Dy O O Dy O Dy O O O Dy Dy O O O Dy O Dy O O Dy Dy O O Dy O Dy O O O Dy Dy O O O Dy O Dy O O Dy Dy O O Dy O Dy O O O Dy Dy O O O Dy O Dy O O Dy Dy O O Dy O Dy O O O Dy Dy O O O Dy O Dy O O Dy Dy O O Dy O Dy O O O Dy Dy O O O Dy O Dy O O Dy Dy O O Dy O Dy O O O Dy Dy O O O Dy O Dy O O Dy Dy O O Dy O Dy O O O Dy Dy O O O Dy O Dy O O Dy Dy O O Dy O Dy O O O Dy Dy O O O Dy", "substrate_atoms": 180, "positions_from_the_learned_potential_A": [[-4.47, 10.93, 7.46], [-4.47, 8.03, 7.46], [-2.24, 9.48, 7.34], [-2.23, 7.93, 9.58], [-2.23, 11.04, 9.58], [-4.47, 6.32, 9.56], [-4.47, 11.06, 11.83], [-4.47, 7.9, 11.83], [-2.24, 9.48, 11.83], [-2.24, 7.9, 14.07], [-2.24, 11.06, 14.07], [-4.47, 6.32, 14.07], [-4.47, 11.06, 16.3], [-4.47, 7.9, 16.3], [-2.24, 9.48, 16.3], [-2.24, 7.9, 18.54], [-2.24, 11.06, 18.54], [-4.47, 6.32, 18.54], [-4.47, 11.06, 20.77], [-4.47, 7.9, 20.77], [-2.24, 9.48, 20.77], [-2.19, 7.86, 22.98], [-2.17, 11.08, 22.96], [4.47, 12.63, 22.91], [-4.26, 11.06, 25.15], [-4.54, 8.03, 24.97], [-2.15, 9.53, 25.19], [-2.3, 7.73, 27.01], [-2.16, 11.15, 27.65], [4.29, 12.9, 27.04], [4.47, 4.61, 7.46], [-4.47, 14.35, 7.46], [-2.24, 15.8, 7.34], [-2.23, 14.25, 9.58], [-2.23, 17.36, 9.58], [-4.47, 12.64, 9.56], [4.47, 4.74, 11.83], [-4.47, 14.22, 11.83], [-2.24, 15.8, 11.83], [-2.24, 14.22, 14.07], [6.71, 4.74, 14.07], [-4.47, 12.64, 14.07], [4.47, 4.74, 16.3], [-4.47, 14.22, 16.3], [-2.24, 15.8, 16.3], [-2.24, 14.22, 18.54], [-2.24, 17.38, 18.54], [-4.47, 12.64, 18.54], [4.47, 4.74, 20.77], [-4.47, 14.22, 20.77], [-2.24, 15.8, 20.77], [-2.23, 14.2, 22.99], [6.65, 4.75, 22.96], [-4.48, 12.66, 22.96], [4.57, 4.71, 25.36], [-4.58, 14.2, 25.24], [-2.26, 15.75, 25.13], [-2.44, 14.31, 27.33], [-2.03, 17.17, 27.54], [-4.42, 12.48, 27.4], [-0.0, 4.61, 7.46], [-0.0, 1.7, 7.46], [2.23, 3.16, 7.34], [2.24, 1.61, 9.58], [2.24, 4.72, 9.58], [-8.94, 12.64, 9.56], [0.0, 4.74, 11.83], [-0.0, 1.58, 11.83], [2.24, 3.16, 11.83], [2.24, 1.58, 14.07], [2.24, 4.74, 14.07], [0.0, 0.0, 14.07], [-0.0, 4.74, 16.3], [-0.0, 1.58, 16.3], [2.24, 3.16, 16.3], [-6.71, 14.22, 18.54], [2.24, 4.74, 18.54], [0.0, 0.0, 18.54], [0.0, 4.74, 20.77], [-0.0, 1.58, 20.77], [2.24, 3.16, 20.77], [2.19, 1.61, 23.06], [2.24, 4.73, 23.11], [-0.03, 0.04, 22.97], [-0.17, 4.77, 25.39], [0.0, 1.63, 25.32], [2.2, 3.28, 25.57], [-6.42, 14.06, 27.94], [1.44, 4.48, 28.54], [0.06, 18.87, 27.3], [-0.0, 10.93, 7.46], [-0.0, 8.03, 7.46], [2.23, 9.48, 7.34], [2.24, 7.93, 9.58], [2.24, 11.04, 9.58], [0.0, 6.32, 9.56], [0.0, 11.06, 11.83], [0.0, 7.9, 11.83], [2.24, 9.48, 11.83], [2.24, 7.9, 14.07], [2.24, 11.06, 14.07], [-0.0, 6.32, 14.07], [0.0, 11.06, 16.3], [0.0, 7.9, 16.3], [2.24, 9.48, 16.3], [2.24, 7.9, 18.54], [2.24, 11.06, 18.54], [-0.0, 6.32, 18.54], [0.0, 11.06, 20.77], [0.0, 7.9, 20.77], [2.24, 9.48, 20.77], [2.27, 7.9, 23.04], [2.21, 11.01, 23.02], [0.02, 6.3, 23.01], [0.1, 11.11, 25.3], [0.02, 7.95, 25.23], [2.28, 9.39, 25.32], [2.24, 6.38, 26.31], [2.53, 10.95, 27.66], [-0.17, 6.33, 27.57], [-0.0, 17.25, 7.46], [-0.0, 14.35, 7.46], [2.23, 15.8, 7.34], [2.24, 14.25, 9.58], [-6.7, 11.04, 9.58], [0.0, 12.64, 9.56], [-0.0, 17.38, 11.83], [0.0, 14.22, 11.83], [2.24, 15.8, 11.83], [2.24, 14.22, 14.07], [-6.71, 11.06, 14.07], [-0.0, 12.64, 14.07], [0.0, 17.38, 16.3], [0.0, 14.22, 16.3], [2.24, 15.8, 16.3], [2.24, 14.22, 18.54], [-6.71, 11.06, 18.54], [-0.0, 12.64, 18.54], [-0.0, 17.38, 20.77], [0.0, 14.22, 20.77], [2.24, 15.8, 20.77], [2.19, 14.21, 22.95], [-6.71, 11.08, 23.0], [0.02, 12.63, 22.96], [-0.15, 17.34, 25.09], [0.01, 14.18, 25.23], [2.2, 15.79, 25.16], [2.16, 14.31, 27.76], [-6.68, 11.71, 26.35], [0.03, 12.7, 27.4], [4.47, 10.93, 7.46], [4.47, 8.03, 7.46], [6.7, 9.48, 7.34], [6.71, 7.93, 9.58], [-2.23, 4.72, 9.58], [4.47, 6.32, 9.56], [4.47, 11.06, 11.83], [4.47, 7.9, 11.83], [6.71, 9.48, 11.83], [6.71, 7.9, 14.07], [-2.24, 4.74, 14.07], [4.47, 6.32, 14.07], [4.47, 11.06, 16.3], [4.47, 7.9, 16.3], [-2.24, 3.16, 16.3], [6.71, 7.9, 18.54], [-2.24, 4.74, 18.54], [4.47, 6.32, 18.54], [4.47, 11.06, 20.77], [4.47, 7.9, 20.77], [-2.24, 3.16, 20.77], [6.68, 7.92, 23.07], [-2.22, 4.73, 23.03], [4.46, 6.32, 23.02], [4.42, 11.08, 25.12], [4.61, 7.91, 25.39], [6.67, 9.52, 25.37], [6.79, 7.76, 27.72], [-2.8, 4.94, 27.61], [4.62, 6.27, 27.53], [6.2, 9.7, 46.42], [-0.84, 17.23, 46.2], [8.34, 6.77, 46.35], [3.41, 2.99, 46.16], [6.17, 7.53, 46.04], [1.67, 4.3, 46.03], [-0.26, 5.53, 46.11], [-4.93, 11.22, 45.83], [4.17, 10.36, 45.89], [6.08, 5.12, 45.82], [-1.52, 4.16, 44.75], [2.76, 5.38, 44.57], [0.38, 17.54, 44.48], [0.68, 3.24, 44.47], [0.29, 0.93, 44.38], [-4.26, 7.21, 44.48], [-6.4, 13.19, 44.26], [7.05, 8.19, 44.17], [5.31, 11.3, 44.23], [-6.28, 10.86, 44.17], [-2.81, 8.09, 42.86], [1.51, 4.55, 42.72], [-0.78, 5.16, 42.78], [4.23, 8.28, 42.61], [3.88, 10.61, 42.53], [-0.59, 16.93, 42.51], [3.55, 3.46, 42.46], [8.55, 6.57, 42.3], [6.26, 7.2, 42.32], [1.65, 16.24, 42.22], [-3.78, 7.22, 40.93], [-6.48, 13.08, 40.89], [0.76, 3.57, 40.88], [5.23, 11.16, 40.77], [-1.44, 4.47, 40.72], [-5.87, 10.82, 40.72], [7.09, 8.53, 40.67], [-1.55, 6.85, 40.55], [4.99, 6.33, 40.55], [0.38, 1.34, 40.5], [1.76, 6.59, 39.21], [-5.24, 13.97, 39.12], [3.87, 13.18, 39.13], [8.21, 6.35, 39.0], [1.65, 4.28, 38.9], [6.12, 7.44, 38.9], [4.03, 8.53, 38.8], [-0.58, 4.86, 38.67], [-0.41, 7.24, 38.68], [1.54, 1.97, 38.59], [-6.02, 10.38, 37.3], [7.24, 8.55, 37.25], [4.85, 11.2, 37.25], [5.15, 6.35, 37.13], [-4.21, 7.25, 37.08], [0.22, 0.9, 37.08], [-1.94, 6.89, 37.03], [2.53, 4.99, 36.91], [0.83, 17.61, 36.91], [-1.87, 4.5, 36.86], [1.67, 1.78, 35.57], [5.98, 7.68, 35.48], [-5.25, 11.48, 35.49], [-0.26, 5.11, 35.36], [-0.59, 16.92, 35.26], [3.88, 10.6, 35.26], [8.02, 6.61, 35.16], [4.08, 12.89, 35.03], [1.78, 4.04, 35.04], [6.09, 9.94, 34.95], [0.66, 0.89, 33.7], [-2.02, 6.74, 33.59], [5.22, 6.75, 33.55], [0.77, 17.47, 33.52], [-5.92, 10.78, 33.45], [-1.4, 4.49, 33.5], [2.66, 5.34, 33.35], [-6.01, 13.17, 33.24], [0.54, 3.14, 33.26], [-4.08, 7.65, 33.24], [6.22, 9.74, 31.91], [-0.74, 17.1, 31.83], [8.23, 6.87, 31.96], [3.9, 3.19, 31.58], [6.08, 7.45, 31.55], [1.68, 4.26, 31.64], [-0.36, 5.34, 31.61], [-5.06, 11.21, 31.33], [4.05, 10.36, 31.2], [6.01, 5.17, 31.24], [-1.44, 4.02, 30.2], [2.66, 5.3, 29.93], [0.73, 17.66, 30.36], [0.69, 3.2, 29.85], [0.26, 0.93, 30.01], [-4.23, 7.16, 29.84], [-6.43, 13.51, 29.85], [7.11, 8.21, 29.62], [-3.31, 5.04, 29.6], [-6.33, 10.94, 29.61], [-2.74, 12.86, 46.42], [-0.84, 7.75, 46.2], [-0.6, 9.93, 46.35], [3.41, 12.47, 46.16], [-2.77, 10.69, 46.04], [1.67, 13.78, 46.03], [-0.26, 15.01, 46.11], [4.01, 8.06, 45.83], [-4.77, 13.52, 45.89], [-2.86, 8.28, 45.82], [-1.52, 13.64, 44.75], [2.76, 14.87, 44.57], [0.38, 8.06, 44.48], [0.68, 12.72, 44.47], [0.29, 10.42, 44.38], [4.68, 4.04, 44.48], [2.54, 10.03, 44.26], [-1.89, 11.35, 44.17], [-3.63, 14.46, 44.23], [2.66, 7.7, 44.17], [6.13, 4.93, 42.86], [1.51, 14.03, 42.72], [-0.78, 14.64, 42.78], [-4.71, 11.44, 42.61], [-5.06, 13.77, 42.53], [-0.59, 7.44, 42.51], [3.55, 12.94, 42.46], [-0.39, 9.73, 42.3], [-2.68, 10.36, 42.32], [1.65, 6.76, 42.22], [5.16, 4.06, 40.93], [2.46, 9.91, 40.89], [0.76, 13.05, 40.88], [-3.71, 14.32, 40.77], [-1.44, 13.95, 40.72], [3.07, 7.66, 40.72], [-1.85, 11.69, 40.67], [-1.55, 16.33, 40.55], [-3.95, 9.49, 40.55], [0.38, 10.82, 40.5], [1.76, 16.07, 39.21], [3.7, 10.81, 39.12], [3.87, 3.7, 39.13], [-0.73, 9.51, 39.0], [1.65, 13.77, 38.9], [-2.82, 10.6, 38.9], [-4.91, 11.69, 38.8], [-0.58, 14.34, 38.67], [-0.41, 16.72, 38.68], [1.54, 11.46, 38.59], [2.92, 7.22, 37.3], [-1.7, 11.71, 37.25], [-4.09, 14.36, 37.25], [-3.79, 9.52, 37.13], [4.73, 4.09, 37.08], [0.22, 10.38, 37.08], [-1.94, 16.37, 37.03], [2.53, 14.47, 36.91], [0.83, 8.13, 36.91], [-1.87, 13.98, 36.86], [1.67, 11.27, 35.57], [-2.96, 10.84, 35.48], [3.69, 8.31, 35.49], [-0.26, 14.59, 35.36], [-0.59, 7.44, 35.26], [-5.06, 13.76, 35.26], [-0.92, 9.78, 35.16], [4.08, 3.41, 35.03], [1.78, 13.52, 35.04], [-2.85, 13.1, 34.95], [0.68, 10.42, 33.66], [-2.0, 16.22, 33.58], [-3.72, 9.87, 33.55], [0.79, 7.99, 33.53], [3.02, 7.67, 33.42], [-1.38, 13.97, 33.45], [2.66, 14.85, 33.35], [2.95, 10.03, 33.15], [0.53, 12.72, 33.33], [4.87, 4.52, 33.25], [-2.72, 12.97, 31.72], [-0.71, 7.61, 31.86], [-0.7, 9.97, 31.95], [3.74, 12.67, 31.58], [-2.84, 10.53, 31.54], [1.66, 13.81, 31.59], [-0.39, 14.85, 31.5], [3.87, 8.04, 31.25], [-4.93, 13.55, 31.43], [-2.94, 8.25, 31.2], [-1.28, 13.37, 30.08], [2.77, 14.92, 29.62], [0.68, 8.14, 30.31], [0.54, 12.34, 30.53], [0.26, 10.3, 29.93], [4.75, 4.27, 29.8], [2.58, 10.02, 29.43], [-1.87, 10.97, 29.58], [-2.57, 15.66, 28.81], [2.56, 7.6, 29.54]], "relaxed_positions_A": [[-4.47, 10.93, 7.46], [-4.47, 8.03, 7.46], [-2.24, 9.48, 7.34], [-2.23, 7.93, 9.58], [-2.23, 11.04, 9.58], [-4.47, 6.32, 9.56], [-4.47, 11.06, 11.83], [-4.47, 7.9, 11.83], [-2.24, 9.48, 11.83], [-2.24, 7.9, 14.07], [-2.24, 11.06, 14.07], [-4.47, 6.32, 14.07], [-4.47, 11.06, 16.3], [-4.47, 7.9, 16.3], [-2.24, 9.48, 16.3], [-2.24, 7.9, 18.54], [-2.24, 11.06, 18.54], [-4.47, 6.32, 18.54], [-4.47, 11.06, 20.77], [-4.47, 7.9, 20.77], [-2.24, 9.48, 20.77], [-2.2, 7.87, 22.98], [-2.17, 11.08, 22.97], [4.47, 12.63, 22.92], [-4.27, 11.05, 25.17], [-4.53, 8.03, 24.98], [-2.15, 9.54, 25.21], [-2.32, 7.77, 27.06], [-2.16, 11.16, 27.64], [4.27, 12.91, 27.06], [4.47, 4.61, 7.46], [-4.47, 14.35, 7.46], [-2.24, 15.8, 7.34], [-2.23, 14.25, 9.58], [-2.23, 17.36, 9.58], [-4.47, 12.64, 9.56], [4.47, 4.74, 11.83], [-4.47, 14.22, 11.83], [-2.24, 15.8, 11.83], [-2.24, 14.22, 14.07], [6.71, 4.74, 14.07], [-4.47, 12.64, 14.07], [4.47, 4.74, 16.3], [-4.47, 14.22, 16.3], [-2.24, 15.8, 16.3], [-2.24, 14.22, 18.54], [-2.24, 17.38, 18.54], [-4.47, 12.64, 18.54], [4.47, 4.74, 20.77], [-4.47, 14.22, 20.77], [-2.24, 15.8, 20.77], [-2.23, 14.2, 22.99], [6.65, 4.75, 22.97], [-4.49, 12.67, 22.99], [4.58, 4.72, 25.37], [-4.57, 14.22, 25.27], [-2.26, 15.75, 25.16], [-2.43, 14.3, 27.36], [-2.02, 17.15, 27.54], [-4.42, 12.49, 27.45], [-0.0, 4.61, 7.46], [-0.0, 1.7, 7.46], [2.23, 3.16, 7.34], [2.24, 1.61, 9.58], [2.24, 4.72, 9.58], [-8.94, 12.64, 9.56], [0.0, 4.74, 11.83], [0.0, 1.58, 11.83], [2.24, 3.16, 11.83], [2.24, 1.58, 14.07], [2.24, 4.74, 14.07], [0.0, 0.0, 14.07], [0.0, 4.74, 16.3], [0.0, 1.58, 16.3], [2.24, 3.16, 16.3], [-6.71, 14.22, 18.54], [2.24, 4.74, 18.54], [0.0, 0.0, 18.54], [0.0, 4.74, 20.77], [0.0, 1.58, 20.77], [2.24, 3.16, 20.77], [2.2, 1.59, 23.03], [2.24, 4.74, 23.13], [-0.02, 0.05, 22.99], [-0.16, 4.78, 25.44], [0.02, 1.64, 25.35], [2.22, 3.32, 25.7], [-6.43, 14.07, 27.95], [1.46, 4.47, 28.51], [0.07, 18.85, 27.34], [-0.0, 10.93, 7.46], [-0.0, 8.03, 7.46], [2.23, 9.48, 7.34], [2.24, 7.93, 9.58], [2.24, 11.04, 9.58], [0.0, 6.32, 9.56], [0.0, 11.06, 11.83], [0.0, 7.9, 11.83], [2.24, 9.48, 11.83], [2.24, 7.9, 14.07], [2.24, 11.06, 14.07], [0.0, 6.32, 14.07], [0.0, 11.06, 16.3], [0.0, 7.9, 16.3], [2.24, 9.48, 16.3], [2.24, 7.9, 18.54], [2.24, 11.06, 18.54], [0.0, 6.32, 18.54], [0.0, 11.06, 20.77], [0.0, 7.9, 20.77], [2.24, 9.48, 20.77], [2.28, 7.91, 23.04], [2.21, 11.01, 23.01], [0.03, 6.3, 23.04], [0.11, 11.1, 25.33], [-0.01, 7.96, 25.24], [2.28, 9.37, 25.37], [2.25, 6.45, 26.34], [2.53, 10.96, 27.68], [-0.2, 6.36, 27.65], [-0.0, 17.25, 7.46], [-0.0, 14.35, 7.46], [2.23, 15.8, 7.34], [2.24, 14.25, 9.58], [-6.7, 11.04, 9.58], [0.0, 12.64, 9.56], [0.0, 17.38, 11.83], [0.0, 14.22, 11.83], [2.24, 15.8, 11.83], [2.24, 14.22, 14.07], [-6.71, 11.06, 14.07], [0.0, 12.64, 14.07], [0.0, 17.38, 16.3], [0.0, 14.22, 16.3], [2.24, 15.8, 16.3], [2.24, 14.22, 18.54], [-6.71, 11.06, 18.54], [0.0, 12.64, 18.54], [0.0, 17.38, 20.77], [0.0, 14.22, 20.77], [2.24, 15.8, 20.77], [2.19, 14.2, 22.95], [-6.71, 11.08, 23.0], [0.02, 12.62, 22.98], [-0.14, 17.34, 25.1], [0.0, 14.19, 25.24], [2.2, 15.8, 25.2], [2.15, 14.32, 27.76], [-6.67, 11.7, 26.41], [0.03, 12.72, 27.42], [4.47, 10.93, 7.46], [4.47, 8.03, 7.46], [6.7, 9.48, 7.34], [6.71, 7.93, 9.58], [-2.23, 4.72, 9.58], [4.47, 6.32, 9.56], [4.47, 11.06, 11.83], [4.47, 7.9, 11.83], [6.71, 9.48, 11.83], [6.71, 7.9, 14.07], [-2.24, 4.74, 14.07], [4.47, 6.32, 14.07], [4.47, 11.06, 16.3], [4.47, 7.9, 16.3], [-2.24, 3.16, 16.3], [6.71, 7.9, 18.54], [-2.24, 4.74, 18.54], [4.47, 6.32, 18.54], [4.47, 11.06, 20.77], [4.47, 7.9, 20.77], [-2.24, 3.16, 20.77], [6.69, 7.92, 23.07], [-2.21, 4.73, 23.05], [4.46, 6.32, 23.05], [4.42, 11.07, 25.13], [4.63, 7.91, 25.4], [6.68, 9.53, 25.43], [6.79, 7.76, 27.73], [-2.8, 4.95, 27.61], [4.63, 6.28, 27.54], [6.18, 9.68, 46.38], [-0.86, 17.22, 46.17], [8.33, 6.75, 46.31], [3.4, 2.97, 46.12], [6.16, 7.51, 46.0], [1.65, 4.28, 45.99], [-0.27, 5.51, 46.08], [-4.95, 11.21, 45.8], [4.15, 10.34, 45.86], [6.07, 5.1, 45.79], [-1.53, 4.14, 44.72], [2.74, 5.37, 44.53], [0.36, 17.52, 44.44], [0.66, 3.22, 44.44], [0.27, 0.92, 44.35], [-4.28, 7.19, 44.45], [-6.41, 13.17, 44.23], [7.03, 8.18, 44.13], [5.29, 11.28, 44.2], [-6.3, 10.84, 44.13], [-2.83, 8.08, 42.82], [1.49, 4.54, 42.69], [-0.79, 5.14, 42.75], [4.22, 8.26, 42.57], [3.87, 10.6, 42.49], [-0.61, 16.91, 42.48], [3.53, 3.45, 42.43], [8.53, 6.56, 42.26], [6.24, 7.18, 42.28], [1.63, 16.22, 42.19], [-3.8, 7.21, 40.9], [-6.49, 13.06, 40.85], [0.75, 3.56, 40.85], [5.22, 11.14, 40.73], [-1.45, 4.45, 40.68], [-5.88, 10.8, 40.68], [7.07, 8.52, 40.63], [-1.57, 6.83, 40.51], [4.97, 6.32, 40.51], [0.36, 1.33, 40.46], [1.74, 6.57, 39.17], [-5.26, 13.95, 39.08], [3.86, 13.17, 39.09], [8.19, 6.34, 38.96], [1.63, 4.27, 38.86], [6.1, 7.43, 38.86], [4.01, 8.52, 38.76], [-0.59, 4.85, 38.63], [-0.42, 7.22, 38.64], [1.52, 1.96, 38.55], [-6.04, 10.37, 37.26], [7.23, 8.54, 37.21], [4.83, 11.18, 37.21], [5.13, 6.34, 37.09], [-4.23, 7.24, 37.04], [0.21, 0.89, 37.04], [-1.95, 6.88, 36.99], [2.51, 4.98, 36.88], [0.82, 17.6, 36.87], [-1.88, 4.48, 36.83], [1.65, 1.77, 35.53], [5.97, 7.67, 35.44], [-5.27, 11.46, 35.45], [-0.27, 5.09, 35.32], [-0.6, 16.91, 35.22], [3.87, 10.59, 35.22], [8.0, 6.6, 35.13], [4.06, 12.88, 34.99], [1.76, 4.03, 35.0], [6.08, 9.92, 34.91], [0.65, 0.86, 33.66], [-2.04, 6.72, 33.59], [5.2, 6.74, 33.54], [0.75, 17.45, 33.51], [-5.93, 10.77, 33.4], [-1.4, 4.47, 33.45], [2.64, 5.33, 33.36], [-6.02, 13.16, 33.22], [0.51, 3.12, 33.26], [-4.09, 7.64, 33.21], [6.22, 9.73, 31.89], [-0.77, 17.09, 31.8], [8.2, 6.84, 31.95], [3.88, 3.18, 31.59], [6.07, 7.44, 31.52], [1.67, 4.24, 31.62], [-0.36, 5.33, 31.61], [-5.07, 11.2, 31.33], [4.06, 10.36, 31.17], [5.99, 5.16, 31.23], [-1.44, 4.02, 30.17], [2.65, 5.3, 29.94], [0.75, 17.66, 30.41], [0.7, 3.19, 29.85], [0.27, 0.93, 30.02], [-4.24, 7.16, 29.84], [-6.44, 13.5, 29.88], [7.12, 8.21, 29.64], [-3.33, 5.04, 29.63], [-6.33, 10.93, 29.6], [-2.76, 12.84, 46.38], [-0.86, 7.74, 46.17], [-0.61, 9.91, 46.31], [3.4, 12.46, 46.12], [-2.78, 10.68, 46.0], [1.65, 13.76, 45.99], [-0.27, 14.99, 46.08], [3.99, 8.05, 45.8], [-4.79, 13.5, 45.86], [-2.87, 8.26, 45.79], [-1.53, 13.63, 44.72], [2.74, 14.85, 44.53], [0.36, 8.04, 44.44], [0.66, 12.71, 44.44], [0.27, 10.4, 44.35], [4.66, 4.03, 44.45], [2.53, 10.01, 44.23], [-1.91, 11.34, 44.13], [-3.65, 14.44, 44.2], [2.64, 7.68, 44.13], [6.11, 4.92, 42.82], [1.49, 14.02, 42.69], [-0.79, 14.63, 42.75], [-4.72, 11.42, 42.57], [-5.07, 13.76, 42.49], [-0.61, 7.43, 42.48], [3.53, 12.93, 42.43], [-0.41, 9.72, 42.26], [-2.7, 10.34, 42.28], [1.63, 6.74, 42.19], [5.14, 4.05, 40.9], [2.45, 9.9, 40.85], [0.75, 13.04, 40.85], [-3.73, 14.3, 40.73], [-1.45, 13.94, 40.68], [3.06, 7.64, 40.68], [-1.87, 11.68, 40.63], [-1.57, 16.31, 40.51], [-3.97, 9.48, 40.51], [0.36, 10.81, 40.46], [1.74, 16.06, 39.17], [3.68, 10.79, 39.08], [3.86, 3.69, 39.09], [-0.75, 9.5, 38.96], [1.63, 13.75, 38.86], [-2.84, 10.59, 38.86], [-4.93, 11.68, 38.76], [-0.59, 14.33, 38.63], [-0.42, 16.7, 38.64], [1.52, 11.44, 38.55], [2.9, 7.2, 37.26], [-1.71, 11.7, 37.21], [-4.11, 14.34, 37.21], [-3.81, 9.5, 37.09], [4.71, 4.08, 37.04], [0.21, 10.37, 37.04], [-1.95, 16.36, 36.99], [2.51, 14.46, 36.88], [0.82, 8.12, 36.87], [-1.88, 13.96, 36.83], [1.65, 11.25, 35.53], [-2.97, 10.83, 35.44], [3.67, 8.3, 35.45], [-0.27, 14.58, 35.32], [-0.6, 7.42, 35.22], [-5.08, 13.75, 35.22], [-0.94, 9.76, 35.13], [4.06, 3.39, 34.99], [1.76, 13.51, 35.0], [-2.86, 13.09, 34.91], [0.68, 10.4, 33.61], [-2.02, 16.21, 33.57], [-3.73, 9.85, 33.55], [0.77, 7.97, 33.53], [3.01, 7.66, 33.37], [-1.38, 13.96, 33.41], [2.64, 14.83, 33.35], [2.94, 10.01, 33.15], [0.5, 12.7, 33.33], [4.86, 4.51, 33.21], [-2.71, 12.93, 31.72], [-0.73, 7.6, 31.84], [-0.72, 9.94, 31.94], [3.73, 12.66, 31.6], [-2.83, 10.52, 31.52], [1.67, 13.83, 31.55], [-0.38, 14.84, 31.5], [3.87, 8.04, 31.26], [-4.92, 13.54, 31.41], [-2.95, 8.24, 31.2], [-1.26, 13.32, 30.07], [2.76, 14.91, 29.68], [0.74, 8.14, 30.38], [0.54, 12.29, 30.59], [0.27, 10.28, 29.92], [4.74, 4.24, 29.78], [2.59, 10.02, 29.45], [-1.85, 10.98, 29.58], [-2.58, 15.65, 28.84], [2.58, 7.58, 29.54]], "largest_force_eV_per_A": 0.064}, "notes_on_the_results": {"warnings": ["In the slab of Dy₂O₃, the elements' potentials have shifted from the bulk's by amounts that differ by 0.30 eV, and their mean places its edges.", "The joined cell has rearranged, moving an atom of Mg in Mg₂Si by 1.8 Å and an atom of O in Dy₂O₃ by 1.8 Å, and another search could end elsewhere."]}, "run_times": ["structure search with the learned potential PET-MAD and D3 (380 atoms): 1,132 s on 16 vCPUs (AMD EPYC).", "r²SCAN+rVV10 potentials and edges of a bulk crystal in our DFT code, 2 runs (3 to 40 atoms): 5 to 9 s each on 16 vCPUs (AMD EPYC).", "HSE06 band edges of a bulk crystal in our DFT code (3 atoms): 7 s on 16 vCPUs (AMD EPYC).", "HSE06 band edges of a bulk crystal in our DFT code (40 atoms): 116 s on 60 vCPUs (AMD EPYC).", "r²SCAN+rVV10 relaxation of a slab in our DFT code, 2 runs (380 atoms): 2,851 to 3,270 s each on 60 vCPUs (Intel Xeon).", "r²SCAN+rVV10 single point of a slab in our DFT code, 5 runs (180 to 380 atoms): 150 to 1,114 s each on 16 vCPUs (Intel Xeon).", "r²SCAN+rVV10 relaxation of a slab in our DFT code, 3 runs (180 to 200 atoms): 226 to 478 s each on 16 vCPUs (Intel Xeon).", "r²SCAN+rVV10 relaxation of a slab in our DFT code, with no result as it stopped with an error, 4 runs: 603 to 1,366 s each on 16 vCPUs (Intel Xeon)."]}